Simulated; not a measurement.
{"material": "Im-3m Nb(100) on Pmn2₁ Cu₃PSe₄(110)", "family": "metals on semiconductors and insulators", "design": {"substrate": "Cu3PSe4", "film": "Nb", "fit": 1}, "method": "One abrupt interface between two stoichiometric slabs in vacuum, at 0 K, with the film strained to the substrate. Indices are on the axes of each space group's standard setting. Each crystal was relaxed beforehand in r²SCAN+rVV10 in VASP. The learned potential PET-MAD ranked its faces and endings, and with D3 chose the arrangement, and but for magnetic metals and some other magnets set the film's thinning and inner displacements and each slab's far face, which DFT holds as they are. r²SCAN+rVV10 in our DFT code (PAW, 480 eV, dipole correction) relaxed up to 6 Å on each side of the interface, and the same atoms of each slab alone, for up to three pairs of endings. The values are those of the pair with the highest work of separation less the cost of its two cuts, which is the potential's less what the bare slabs gain in DFT. Band edges are those of the unstrained bulk crystals in HSE06, plus any spin–orbit shift from r²SCAN in VASP, lined up by the atoms' potentials in each slab's middle, and followed to the interface along any field there.", "check_against_measurements": {"summary": "The barriers were compared with published measurements on 249 pairs, whatever face was measured and with a pair's two barriers related by its measured gap, and were 0.45 eV off for electrons and 0.53 for holes (root mean square), with the largest misses on wide gaps. Their differences between two substrates under one metal beat predicting none, though for electrons only narrowly without the gaps of over 5 eV, but those between two metals on one substrate didn't: they were 0.44 eV off against 0.38, though 70% of those measured at 0.2 eV or more had the right sign. The works were compared with those of 62 pairs, mostly from liquid drops on ceramics or glass and then raised by 28% (the median by which the solid metals' calculated surface energies exceed their liquids' measured surface tensions), and were 0.76 J/m² too high on average, most of all on nitrides, SiC and diamond, and their differences were worse than predicting none (1.04 against 0.54 J/m²). The dipole is unchecked. Where two metals' barriers were calculated to differ by 0.65 eV or more, the measured difference was typically a third of that, so a ranking of metals is the calculation's, and may not hold in real contacts. The 25 electron barriers that were calculated at 0.6 eV or less, with 1.5 eV or more for holes, were 0.5 eV too low on average. About a fifth of the library was added after this comparison: most of its magnets, ordered alloys and semimetals, every crystal of over 24 atoms, and those with Pr, Nd or a noble gas. Eleven electron barriers with those metals, seven of them Cr's, were then 0.77 eV off, or 0.43 without Cr on BN, which was 2.2 eV too low. Three more were stopped unfinished.", "properties": {"electron barrier": {"bar": "missed, with an error in a change of substrate of 0.63 eV, against a bar of 0.40 and 1.31 for predicting no change", "least_change_taken_as_resolved": "0.65 eV"}, "hole barrier": {"bar": "missed, with an error in a change of substrate of 0.80 eV, against a bar of 0.40 and 1.71 for predicting no change", "least_change_taken_as_resolved": "0.8 eV"}}, "failed": {"a barrier's change between two metals on one substrate": "an error of 0.44 eV, against a bar of 0.40 and 0.38 for predicting no change", "work of separation": "an error in a change of 1.04 J/m², against a bar of 0.45 and 0.54 for predicting no change"}}, "known_limit": "Against measurements of liquid metals on crystals with a gap, this method's works of separation did worse than predicting no change. They are those of ideal, clean faces, and can be many times the measured ones, above all on diamond, SiC and nitrides.", "warnings": ["Nothing tests how far the two crystals would react in time, or whether this interface could be grown. Other faces, endings or oxygen contents can give very different values."], "caution": "Some of these results are doubtful; see the notes after them.", "substrate": {"formula": "Cu3PSe4", "space_group": "Pmn2_1", "lattice_lengths_A": [7.638, 6.639, 6.357], "face": "(110)", "cells_in_the_ending": 1, "outer_planes_before_relaxing": "CuSe, CuSe at 0.4 Å, CuSe at 1.2 Å, PSe at 1.7 Å", "on_the_relaxed_bare_face": "each element's outermost atom lies at a depth of 0.0 Å for Se, 0.8 Å for Cu and 1.6 Å for P", "hse06_gap_eV": 1.07, "r2scan_rvv10_gap_without_spin_orbit_coupling_eV": 0.37, "spin_orbit_coupling_included": true, "bare_ionisation_energy_eV": 5.16, "bare_electron_affinity_eV": 4.09}, "film": {"formula": "Nb", "space_group": "Im-3m", "lattice_lengths_A": [3.294, 3.294, 3.294], "face": "(100)", "cells_in_the_ending": 1, "outer_planes_before_relaxing": "Nb, Nb at 1.6 Å", "note": "The lattice lengths are the unstrained crystal's, and the bare levels the strained film's.", "bare_work_function_eV": 3.68}, "fit": "6 cells of Nb(100) on 1 of Cu₃PSe₄(110), with [001] along [001], in 64.3 Å² and 122 atoms; the film is strained by +2.4% and −3.5% in the plane and +0.9% along its normal", "values": {"electron_barrier_eV": 0.69, "hole_barrier_eV": 0.38, "work_of_separation_J_per_m2": 3.68, "shortest_distance_across_A": 2.45, "interface_dipole_eV": -1.1}, "standard_errors": {"electron_barrier_eV": 0.2, "hole_barrier_eV": 0.2, "interface_dipole_eV": 0.2}, "definitions": {"electron_barrier_eV": "The substrate's conduction edge less the Fermi level.", "hole_barrier_eV": "The Fermi level less the substrate's valence edge.", "work_of_separation_J_per_m2": "The energy to part the interface into two relaxed slabs, with the film still strained.", "shortest_distance_across_A": "The shortest distance between an atom of the substrate and one of the film.", "interface_dipole_eV": "How far joining raises the film's levels against the substrate's, from where a common vacuum level puts them.", "standard_errors": "Rough allowances for tied endings, a field in a slab, charge in r²SCAN's bands or a semimetal's gap on the k-mesh. They aren't statistical, and leave out the method's own error."}, "search": ["the learned potential PET-MAD, with D3's dispersion, relaxed 32 placings, and has a work of separation of 3.81 J/m² for this one", "Cu₃PSe₄ ends, before relaxing and in one cell of its face, in CuSe, CuSe at 0.4 Å, CuSe at 1.2 Å, PSe at 1.7 Å"], "other_endings": [], "bonding": "shortest distance across 2.45 Å (Nb–P, the film's atom first); contacts within 1.17 times their covalent radii and 0.7 Å of both atoms' shortest: Nb–P 7.8 per nm² at 2.45–2.67 Å, Nb–Se 20.2 per nm² at 2.54–3.03 Å, Nb–Cu 23.3 per nm² at 2.56–3.22 Å", "structure": {"cell_A": [[6.357, 0.0, 0.0], [0.0, 10.12, 0.0], [0.0, 0.0, 50.4]], "symbols": "Cu Se Se Cu Cu Se P Se Se P Se Cu Cu Se Se Cu Cu Se Se Cu Cu Se P Se Se P Se Cu Cu Se Se Cu Cu Se Se Cu Cu Se P Se Se P Se Cu Cu Se Se Cu Cu Se Se Cu Cu Se P Se Se P Se Cu Cu Se Se Cu Cu Se Se Cu Cu Se P Se Se P Se Cu Cu Se Se Cu Nb Nb Nb Nb Nb Nb Nb Nb Nb Nb Nb Nb Nb Nb Nb Nb Nb Nb Nb Nb Nb Nb Nb Nb Nb Nb Nb Nb Nb Nb Nb Nb Nb Nb Nb Nb Nb Nb Nb Nb Nb Nb", "substrate_atoms": 80, "positions_from_the_learned_potential_A": [[0.3, 2.48, 8.49], [2.45, 2.02, 7.65], [5.59, 4.55, 8.16], [3.43, 3.85, 8.71], [0.41, 8.81, 9.8], [2.48, 8.78, 8.78], [3.22, 0.7, 9.28], [5.5, 0.53, 9.05], [2.25, 5.24, 10.13], [6.35, 5.1, 10.17], [5.47, 7.13, 10.67], [3.09, 7.41, 10.56], [0.09, 1.41, 11.08], [2.48, 1.42, 11.32], [5.63, 3.62, 11.72], [3.23, 3.7, 11.69], [0.02, 8.0, 12.72], [2.4, 7.93, 12.74], [5.63, 0.13, 13.06], [3.27, 0.0, 13.08], [0.09, 4.43, 13.8], [2.46, 4.43, 13.94], [3.2, 6.55, 14.33], [5.47, 6.52, 14.37], [2.29, 0.85, 15.07], [0.02, 0.82, 15.1], [5.63, 2.94, 15.5], [3.27, 2.94, 15.63], [0.09, 7.36, 16.36], [2.46, 7.23, 16.37], [5.58, 9.56, 16.69], [3.18, 9.52, 16.74], [0.0, 3.61, 17.71], [2.4, 3.57, 17.75], [5.63, 5.9, 18.07], [3.27, 5.77, 18.09], [0.09, 0.07, 18.82], [2.46, 0.08, 18.95], [3.2, 2.19, 19.34], [5.47, 2.16, 19.38], [2.29, 6.61, 20.08], [0.02, 6.58, 20.11], [5.63, 8.7, 20.51], [3.27, 8.7, 20.64], [0.09, 3.01, 21.37], [2.46, 2.88, 21.38], [5.58, 5.2, 21.7], [3.18, 5.16, 21.75], [0.0, 9.38, 22.72], [2.4, 9.34, 22.76], [5.63, 1.54, 23.08], [3.27, 1.41, 23.1], [0.09, 5.84, 23.83], [2.46, 5.84, 23.96], [3.2, 7.96, 24.35], [5.47, 7.93, 24.39], [2.29, 2.26, 25.09], [0.02, 2.23, 25.12], [5.63, 4.34, 25.52], [3.27, 4.35, 25.65], [0.09, 8.77, 26.38], [2.46, 8.64, 26.39], [5.56, 0.83, 26.69], [3.17, 0.81, 26.75], [6.3, 5.3, 27.66], [2.36, 5.15, 27.64], [5.86, 7.5, 28.3], [3.61, 7.15, 27.96], [0.12, 1.84, 28.61], [2.43, 1.67, 28.87], [3.01, 3.85, 29.36], [5.34, 3.74, 29.34], [2.76, 7.32, 30.4], [5.83, 8.83, 32.04], [5.51, 0.33, 30.44], [2.52, 9.17, 31.67], [5.76, 2.39, 31.5], [2.57, 2.15, 31.95], [5.84, 5.54, 31.8], [2.56, 5.2, 31.32], [1.02, 0.49, 42.75], [5.79, 8.93, 41.26], [4.2, 0.5, 39.59], [5.79, 8.93, 37.92], [4.19, 0.49, 36.27], [5.77, 8.9, 34.66], [4.23, 0.49, 32.97], [1.02, 7.24, 42.75], [5.79, 5.56, 41.26], [4.2, 7.25, 39.59], [5.79, 5.56, 37.92], [4.19, 7.24, 36.22], [5.79, 5.6, 34.62], [4.15, 7.23, 32.77], [1.02, 3.87, 42.75], [5.79, 2.18, 41.26], [4.2, 3.87, 39.59], [5.79, 2.19, 37.92], [4.2, 3.88, 36.28], [5.76, 2.19, 34.6], [4.2, 3.89, 33.02], [4.2, 0.49, 42.75], [2.61, 8.93, 41.26], [1.02, 0.5, 39.59], [2.61, 8.93, 37.92], [1.01, 0.49, 36.28], [2.6, 8.94, 34.58], [0.92, 0.53, 33.0], [4.2, 7.24, 42.75], [2.61, 5.56, 41.26], [1.02, 7.25, 39.59], [2.61, 5.56, 37.92], [1.03, 7.24, 36.22], [2.62, 5.54, 34.56], [1.11, 7.23, 32.84], [4.2, 3.87, 42.75], [2.61, 2.18, 41.26], [1.02, 3.87, 39.59], [2.61, 2.19, 37.92], [1.01, 3.88, 36.29], [2.6, 2.17, 34.73], [1.01, 3.88, 33.07]], "relaxed_positions_A": [[0.3, 2.48, 8.49], [2.45, 2.02, 7.65], [5.59, 4.55, 8.16], [3.43, 3.85, 8.71], [0.41, 8.81, 9.8], [2.48, 8.78, 8.78], [3.22, 0.7, 9.28], [5.5, 0.53, 9.05], [2.25, 5.24, 10.13], [6.35, 5.1, 10.17], [5.47, 7.13, 10.67], [3.09, 7.41, 10.56], [0.09, 1.41, 11.08], [2.48, 1.42, 11.32], [5.63, 3.62, 11.72], [3.23, 3.7, 11.69], [0.02, 8.0, 12.72], [2.4, 7.93, 12.74], [5.63, 0.13, 13.06], [3.27, 0.0, 13.08], [0.09, 4.43, 13.8], [2.46, 4.43, 13.94], [3.2, 6.55, 14.33], [5.47, 6.52, 14.37], [2.29, 0.85, 15.07], [0.02, 0.82, 15.1], [5.63, 2.94, 15.5], [3.27, 2.94, 15.63], [0.09, 7.36, 16.36], [2.46, 7.23, 16.37], [5.58, 9.56, 16.69], [3.18, 9.52, 16.74], [0.0, 3.61, 17.71], [2.4, 3.57, 17.75], [5.63, 5.9, 18.07], [3.27, 5.77, 18.09], [0.09, 0.07, 18.82], [2.46, 0.08, 18.95], [3.2, 2.19, 19.34], [5.47, 2.16, 19.38], [2.29, 6.61, 20.08], [0.02, 6.58, 20.11], [5.63, 8.7, 20.51], [3.27, 8.7, 20.64], [0.09, 3.01, 21.37], [2.46, 2.88, 21.38], [5.58, 5.2, 21.7], [3.18, 5.16, 21.75], [0.0, 9.38, 22.72], [2.4, 9.34, 22.76], [5.63, 1.54, 23.08], [3.27, 1.41, 23.1], [0.09, 5.84, 23.83], [2.46, 5.84, 23.96], [3.2, 7.96, 24.35], [5.47, 7.93, 24.39], [2.29, 2.26, 25.09], [0.02, 2.23, 25.12], [5.63, 4.34, 25.52], [3.27, 4.35, 25.65], [0.09, 8.77, 26.38], [2.46, 8.64, 26.39], [5.58, 0.82, 26.72], [3.19, 0.81, 26.75], [6.21, 5.31, 27.7], [2.29, 5.16, 27.62], [5.84, 7.53, 28.3], [3.61, 7.09, 27.96], [-0.01, 1.7, 28.82], [2.33, 1.7, 28.84], [2.95, 3.87, 29.34], [5.26, 3.73, 29.31], [2.89, 7.27, 30.41], [5.95, 8.9, 31.98], [5.08, 0.2, 30.35], [2.5, 9.14, 31.66], [5.8, 2.23, 31.45], [2.59, 2.13, 31.94], [5.91, 5.47, 31.81], [2.59, 5.17, 31.35], [1.06, 0.45, 42.76], [5.83, 8.89, 41.27], [4.24, 0.46, 39.6], [5.83, 8.89, 37.93], [4.23, 0.45, 36.28], [5.82, 8.88, 34.65], [4.25, 0.48, 32.96], [1.06, 7.2, 42.76], [5.83, 5.52, 41.27], [4.24, 7.21, 39.6], [5.83, 5.52, 37.93], [4.25, 7.21, 36.24], [5.85, 5.54, 34.63], [4.24, 7.23, 32.72], [1.06, 3.82, 42.76], [5.83, 2.14, 41.27], [4.24, 3.83, 39.6], [5.83, 2.14, 37.93], [4.25, 3.84, 36.25], [5.8, 2.16, 34.62], [4.25, 3.85, 33.01], [4.23, 0.45, 42.76], [2.65, 8.89, 41.27], [1.06, 0.46, 39.6], [2.65, 8.89, 37.93], [1.05, 0.45, 36.29], [2.66, 8.89, 34.58], [1.0, 0.52, 33.1], [4.23, 7.2, 42.76], [2.65, 5.52, 41.27], [1.06, 7.21, 39.6], [2.65, 5.52, 37.93], [1.09, 7.19, 36.22], [2.68, 5.53, 34.55], [1.14, 7.21, 32.87], [4.23, 3.82, 42.76], [2.65, 2.14, 41.27], [1.06, 3.83, 39.6], [2.65, 2.14, 37.93], [1.06, 3.84, 36.28], [2.65, 2.14, 34.7], [1.05, 3.83, 33.08]], "largest_force_eV_per_A": 0.047}, "notes_on_the_results": {"warnings": ["The Fermi level has reached r²SCAN's own valence band, whose carriers hold it back, so the barriers are less sure. The edges are read just behind the relaxed atoms.", "The joined cell has rearranged, moving an atom of Cu in Cu₃PSe₄ by 2.3 Å, and another search could end elsewhere.", "The crystals have begun to react or mix, and the values include that. These atoms have lost at least half of their shortest bonds to their own crystal, and are bonded to the other: 1 P of Cu₃PSe₄ (from Se to Nb), 1 Cu of Cu₃PSe₄ (from Se to Nb) and 2 Se of Cu₃PSe₄ (from Cu to Nb)."]}, "run_times": ["structure search with the learned potential PET-MAD and D3 (122 atoms): 199 s on 16 vCPUs (Intel Xeon).", "r²SCAN+rVV10 potentials and edges of a bulk crystal in our DFT code (16 atoms): 9 s on 16 vCPUs (AMD EPYC).", "HSE06 band edges of a bulk crystal in our DFT code (16 atoms): 11 s on 16 vCPUs (AMD EPYC).", "r²SCAN+rVV10 relaxation of a slab in our DFT code, 3 runs (42 to 122 atoms): 25 to 773 s each on 16 vCPUs (AMD EPYC).", "r²SCAN+rVV10 single point of a slab in our DFT code (122 atoms): 285 s on 60 vCPUs (Intel Xeon).", "r²SCAN+rVV10 single point of a slab in our DFT code, 2 runs (42 to 80 atoms): 27 to 210 s each on 16 vCPUs (AMD EPYC)."]}